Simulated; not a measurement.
{"material": "P3₁21 GeO₂(10-10) on Pnma BaBr₂(001)", "family": "junctions of semiconductors and insulators", "design": {"substrate": "BaBr2", "film": "GeO2 P3_121", "fit": 1}, "method": "One abrupt interface between two stoichiometric slabs in vacuum, at 0 K, with the film strained to the substrate. Indices are on the axes of each space group's standard setting. Each crystal was relaxed beforehand in r²SCAN+rVV10 in VASP. The learned potential PET-MAD ranked its faces and endings, and with D3 chose the arrangement, and but for magnetic metals and some other magnets set the film's thinning and inner displacements and each slab's far face, which DFT holds as they are. r²SCAN+rVV10 in our DFT code (PAW, 480 eV, dipole correction) relaxed up to 6 Å on each side of the interface, and the same atoms of each slab alone, for up to three pairs of endings. The values are those of the pair whose joined cell has the lowest energy in that DFT, once their unlike far faces are allowed for. The joined cells have the same atoms, and what one far face costs more than another is taken from single points of the same method, on slabs as wide as one repeat of the ending, which have those far faces, as the potential relaxed them, under the same top. Band edges are those of the unstrained bulk crystals in HSE06, plus any spin–orbit shift, lined up by the atoms' potentials in each slab's middle, and followed to the interface along any field there. The spin–orbit shifts of BaBr₂ and GeO₂ are from r²SCAN in VASP.", "check_against_measurements": {"summary": "The valence offsets were compared with published measurements on 103 pairs, whatever face was measured, and the conduction offsets on 40, many of them derived from measured gaps. They were 0.91 and 0.93 eV off (root mean square). Half of the valence offsets were within 0.38 eV, but 19 missed by over 1 eV, and the worst by 3.9 eV. Sorted afterwards, those with a face that is said to be made neutral by a partly filled plane, or with a warning of a field, did no better than predicting no change, and those with a gap of over 6 eV were about 1.2 eV off. The work and the dipole are unchecked. About a fifth of the library was added after this comparison: most of its magnets, ordered alloys and semimetals, every crystal of over 24 atoms, and those with Pr, Nd or a noble gas.", "properties": {"valence offset": {"bar": "missed, with a mean error in a change of 0.92 eV, against a bar of 0.35 and 1.76 for predicting no change", "least_change_taken_as_resolved": "0.95 eV"}, "conduction offset": {"bar": "missed, with a mean error in a change of 0.70 eV, against a bar of 0.35 and 1.42 for predicting no change", "least_change_taken_as_resolved": "0.95 eV"}}}, "warnings": ["Nothing tests how far the two crystals would react in time, or whether this interface could be grown. Other faces, endings or oxygen contents can give very different values."], "caution": "Some of these results are doubtful; see the notes after them.", "substrate": {"formula": "BaBr2", "space_group": "Pnma", "lattice_lengths_A": [8.241, 4.939, 9.924], "face": "(001)", "cells_in_the_ending": 1, "outer_planes_before_relaxing": "Br, Ba at 0.5 Å, Br at 1.0 Å, Br at 2.4 Å", "on_the_relaxed_bare_face": "each element's outermost atom lies at a depth of 0.0 Å for Br and 0.8 Å for Ba", "hse06_gap_eV": 5.19, "r2scan_rvv10_gap_without_spin_orbit_coupling_eV": 4.68, "spin_orbit_coupling_included": true, "bare_ionisation_energy_eV": 6.63, "bare_electron_affinity_eV": 1.44}, "film": {"formula": "GeO2", "space_group": "P3_121", "lattice_lengths_A": [4.927, 4.927, 5.651], "face": "(10-10)", "cells_in_the_ending": 1, "outer_planes_before_relaxing": "O, Ge at 0.4 Å, O at 0.7 Å, O at 1.7 Å", "on_the_relaxed_bare_face": "each element's outermost atom lies at a depth of 0.0 Å for O and 0.9 Å for Ge", "note": "The lattice lengths are the unstrained crystal's, and the bare levels the strained film's.", "hse06_gap_eV": 5.43, "r2scan_rvv10_gap_without_spin_orbit_coupling_eV": 4.14, "spin_orbit_coupling_included": true, "bare_ionisation_energy_eV": 9.74, "bare_electron_affinity_eV": 4.3}, "fit": "3 cells of GeO₂(10-10) on 2 of BaBr₂(001), with [1-210] along [010], in 81.4 Å² and 183 atoms; the film is strained by +0.2% and −2.8% in the plane and +1.6% along its normal", "values": {"valence_offset_eV": -2.18, "conduction_offset_eV": -1.94, "work_of_separation_J_per_m2": 0.37, "shortest_distance_across_A": 2.33, "interface_dipole_eV": 0.92, "alignment": "staggered (type II), with the lower conduction edge in GeO₂ and the higher valence edge in BaBr₂"}, "standard_errors": {}, "definitions": {"valence_offset_eV": "The film's valence edge less the substrate's.", "conduction_offset_eV": "The film's conduction edge less the substrate's.", "work_of_separation_J_per_m2": "The energy to part the interface into two relaxed slabs, with the film still strained.", "shortest_distance_across_A": "The shortest distance between an atom of the substrate and one of the film.", "interface_dipole_eV": "How far joining raises the film's levels against the substrate's, from where a common vacuum level puts them."}, "search": ["the learned potential PET-MAD, with D3's dispersion, relaxed 32 placings of 2 pairs of endings, and has a work of separation of 0.37 J/m² for this one", "BaBr₂ ends, before relaxing and in one cell of its face, in Br, Ba at 0.5 Å, Br at 1.0 Å, Br at 2.4 Å", "GeO₂ ends, before relaxing and in one cell of its face, in O, Ge at 0.4 Å, O at 0.7 Å, O at 1.7 Å", "GeO₂ is chiral, and the search may have laid it in either hand"], "other_endings": null, "bonding": "shortest distance across 2.33 Å (Ge–Br, the film's atom first); contacts within 1.17 times their covalent radii and 0.7 Å of both atoms' shortest: Ge–Br 1.2 per nm² at 2.33 Å, O–Ba 4.9 per nm² at 2.76–3.18 Å", "structure": {"cell_A": [[4.939, 0.0, 0.0], [0.0, 16.482, 0.0], [0.0, 0.0, 53.76]], "symbols": "Br Ba Br Br Ba Br Br Ba Br Br Ba Br Br Ba Br Br Ba Br Br Ba Br Br Ba Br Br Ba Br Br Ba Br Br Ba Br Br Ba Br Br Ba Br Br Ba Br Br Ba Br Br Ba Br O O Ge Ge O O O Ge O O O Ge Ge O O O Ge O O O Ge Ge O O O Ge O O O Ge Ge O O O Ge O O O Ge Ge O O O Ge O O O Ge Ge O O O Ge O O O Ge Ge O O O Ge O O O Ge Ge O O O Ge O O O Ge Ge O O O Ge O O O Ge Ge O O O Ge O O O Ge Ge O O O Ge O O O Ge Ge O O O Ge O O O Ge Ge O O O Ge O O O Ge Ge O O O Ge O O O Ge Ge O O O Ge O", "substrate_atoms": 48, "positions_from_the_learned_potential_A": [[3.7, 16.35, 6.71], [1.23, 6.22, 7.46], [1.23, 2.95, 7.48], [3.7, 5.21, 9.17], [3.69, 2.0, 9.44], [1.23, 8.0, 10.14], [1.23, 3.89, 11.69], [3.7, 6.17, 12.2], [3.7, 1.19, 12.69], [1.23, 7.06, 14.07], [1.23, 2.07, 14.56], [3.7, 4.35, 15.07], [3.7, 0.23, 16.65], [1.23, 6.19, 17.17], [1.23, 2.94, 17.65], [3.7, 5.31, 19.04], [3.7, 2.05, 19.52], [1.23, 8.01, 20.04], [1.2, 3.8, 21.68], [3.64, 6.24, 22.08], [3.73, 1.09, 22.76], [1.18, 7.05, 23.92], [1.27, 1.57, 24.78], [3.84, 4.15, 24.88], [3.7, 8.11, 6.71], [1.23, 14.46, 7.46], [1.23, 11.19, 7.48], [3.7, 13.45, 9.17], [3.69, 10.24, 9.44], [1.23, 16.24, 10.14], [1.23, 12.13, 11.69], [3.7, 14.41, 12.2], [3.7, 9.43, 12.69], [1.23, 15.3, 14.07], [1.23, 10.31, 14.56], [3.7, 12.59, 15.07], [3.7, 8.47, 16.65], [1.23, 14.43, 17.17], [1.23, 11.18, 17.65], [3.7, 13.55, 19.04], [3.7, 10.29, 19.52], [1.23, 16.25, 20.04], [1.25, 12.03, 21.5], [3.73, 14.28, 22.21], [3.72, 9.39, 22.58], [1.26, 15.03, 24.08], [1.28, 10.34, 24.46], [3.78, 12.31, 24.83], [2.02, 15.66, 46.66], [2.91, 1.75, 47.05], [3.97, 1.44, 45.7], [1.9, 14.05, 46.38], [0.47, 2.35, 45.71], [4.39, 16.38, 45.05], [2.94, 13.75, 44.73], [3.42, 15.34, 44.03], [2.1, 16.41, 43.61], [4.3, 14.8, 42.62], [4.86, 1.05, 42.32], [1.57, 0.54, 42.08], [4.04, 13.39, 41.59], [2.38, 1.94, 41.36], [1.79, 15.7, 40.99], [4.67, 13.86, 40.03], [0.76, 15.22, 39.66], [4.66, 0.09, 39.29], [1.79, 14.75, 38.34], [2.38, 1.03, 37.97], [4.04, 0.56, 37.74], [1.57, 13.39, 37.25], [4.85, 1.94, 37.03], [4.26, 15.7, 36.65], [2.2, 13.86, 35.7], [3.23, 15.22, 35.33], [2.19, 0.09, 34.96], [4.26, 14.75, 34.01], [4.85, 1.03, 33.63], [1.57, 0.56, 33.41], [4.04, 13.39, 32.92], [2.38, 1.94, 32.7], [1.79, 15.7, 32.32], [4.64, 13.91, 31.36], [0.68, 15.32, 31.03], [4.56, 0.23, 30.9], [1.46, 14.99, 29.52], [2.22, 1.29, 29.75], [3.87, 0.8, 29.43], [1.37, 12.87, 28.06], [4.57, 2.17, 28.62], [3.76, 15.96, 28.26], [1.92, 14.17, 27.07], [2.05, 15.66, 28.0], [1.38, 0.62, 27.31], [2.02, 4.68, 46.66], [2.91, 7.24, 47.05], [3.97, 6.94, 45.7], [1.9, 3.06, 46.38], [0.47, 7.85, 45.71], [4.39, 5.39, 45.05], [2.94, 2.76, 44.73], [3.42, 4.36, 44.03], [2.1, 5.42, 43.61], [4.3, 3.81, 42.62], [4.86, 6.54, 42.32], [1.57, 6.04, 42.08], [4.04, 2.41, 41.59], [2.38, 7.44, 41.36], [1.79, 4.71, 40.99], [4.67, 2.87, 40.03], [0.76, 4.23, 39.66], [4.66, 5.59, 39.29], [1.79, 3.76, 38.34], [2.38, 6.52, 37.97], [4.04, 6.06, 37.74], [1.57, 2.41, 37.25], [4.85, 7.44, 37.03], [4.26, 4.71, 36.65], [2.2, 2.87, 35.7], [3.23, 4.23, 35.33], [2.19, 5.59, 34.96], [4.26, 3.76, 34.01], [4.85, 6.52, 33.63], [1.57, 6.06, 33.41], [4.04, 2.41, 32.92], [2.38, 7.44, 32.7], [1.79, 4.71, 32.32], [4.66, 2.91, 31.37], [0.78, 4.24, 30.97], [4.66, 5.65, 30.72], [1.6, 3.86, 29.47], [2.38, 6.77, 29.34], [3.99, 6.14, 29.22], [1.38, 2.28, 28.54], [4.8, 7.39, 28.29], [4.05, 4.78, 28.09], [1.92, 3.03, 27.0], [2.79, 4.53, 26.95], [1.72, 5.87, 26.73], [2.02, 10.17, 46.66], [2.91, 12.74, 47.05], [3.97, 12.43, 45.7], [1.9, 8.55, 46.38], [0.47, 13.34, 45.71], [4.39, 10.88, 45.05], [2.94, 8.25, 44.73], [3.42, 9.85, 44.03], [2.1, 10.92, 43.61], [4.3, 9.31, 42.62], [4.86, 12.04, 42.32], [1.57, 11.53, 42.08], [4.04, 7.9, 41.59], [2.38, 12.93, 41.36], [1.79, 10.2, 40.99], [4.67, 8.36, 40.03], [0.76, 9.72, 39.66], [4.66, 11.08, 39.29], [1.79, 9.25, 38.34], [2.38, 12.02, 37.97], [4.04, 11.55, 37.74], [1.57, 7.9, 37.25], [4.85, 12.93, 37.03], [4.26, 10.2, 36.65], [2.2, 8.36, 35.7], [3.23, 9.72, 35.33], [2.19, 11.08, 34.96], [4.26, 9.25, 34.01], [4.85, 12.02, 33.63], [1.57, 11.55, 33.41], [4.04, 7.9, 32.92], [2.38, 12.93, 32.7], [1.79, 10.2, 32.32], [4.63, 8.41, 31.36], [0.66, 9.82, 31.05], [4.56, 11.24, 30.92], [1.45, 9.45, 29.55], [2.21, 12.32, 29.54], [3.89, 11.82, 29.43], [1.52, 7.19, 27.86], [4.65, 13.07, 28.52], [3.84, 10.38, 28.38], [2.01, 8.64, 27.0], [2.17, 10.02, 28.08], [1.45, 11.33, 27.14]], "relaxed_positions_A": [[3.7, 16.35, 6.71], [1.23, 6.22, 7.46], [1.23, 2.95, 7.48], [3.7, 5.21, 9.17], [3.69, 2.0, 9.44], [1.23, 8.0, 10.14], [1.23, 3.89, 11.69], [3.7, 6.17, 12.2], [3.7, 1.19, 12.69], [1.23, 7.06, 14.07], [1.23, 2.07, 14.56], [3.7, 4.35, 15.07], [3.7, 0.23, 16.65], [1.23, 6.19, 17.17], [1.23, 2.94, 17.65], [3.7, 5.31, 19.04], [3.7, 2.05, 19.52], [1.23, 8.01, 20.04], [1.2, 3.82, 21.75], [3.63, 6.28, 22.05], [3.74, 1.09, 22.74], [1.17, 7.06, 23.95], [1.31, 1.59, 24.7], [3.88, 4.16, 24.87], [3.7, 8.11, 6.71], [1.23, 14.46, 7.46], [1.23, 11.19, 7.48], [3.7, 13.45, 9.17], [3.69, 10.24, 9.44], [1.23, 16.24, 10.14], [1.23, 12.13, 11.69], [3.7, 14.41, 12.2], [3.7, 9.43, 12.69], [1.23, 15.3, 14.07], [1.23, 10.31, 14.56], [3.7, 12.59, 15.07], [3.7, 8.47, 16.65], [1.23, 14.43, 17.17], [1.23, 11.18, 17.65], [3.7, 13.55, 19.04], [3.7, 10.29, 19.52], [1.23, 16.25, 20.04], [1.26, 12.05, 21.51], [3.74, 14.28, 22.2], [3.72, 9.41, 22.57], [1.27, 15.04, 24.1], [1.27, 10.34, 24.42], [3.78, 12.31, 24.89], [2.01, 15.67, 46.63], [2.9, 1.76, 47.03], [3.96, 1.45, 45.68], [1.89, 14.06, 46.36], [0.46, 2.36, 45.68], [4.38, 16.38, 45.03], [2.94, 13.76, 44.7], [3.42, 15.35, 44.01], [2.09, 16.42, 43.59], [4.29, 14.81, 42.59], [4.85, 1.06, 42.29], [1.56, 0.55, 42.05], [4.03, 13.4, 41.56], [2.37, 1.95, 41.34], [1.78, 15.7, 40.96], [4.66, 13.87, 40.01], [0.76, 15.23, 39.64], [4.66, 0.1, 39.27], [1.78, 14.75, 38.32], [2.37, 1.04, 37.94], [4.03, 0.57, 37.72], [1.56, 13.4, 37.23], [4.84, 1.95, 37.01], [4.25, 15.7, 36.63], [2.19, 13.87, 35.67], [3.23, 15.23, 35.31], [2.19, 0.1, 34.94], [4.25, 14.75, 33.98], [4.84, 1.04, 33.61], [1.56, 0.57, 33.38], [4.03, 13.4, 32.9], [2.37, 1.95, 32.67], [1.78, 15.7, 32.3], [4.64, 13.92, 31.34], [0.66, 15.33, 31.01], [4.54, 0.24, 30.9], [1.46, 14.99, 29.51], [2.21, 1.31, 29.74], [3.85, 0.81, 29.42], [1.36, 12.86, 28.04], [4.57, 2.17, 28.6], [3.75, 15.95, 28.28], [1.91, 14.17, 27.06], [2.04, 15.67, 27.98], [1.38, 0.63, 27.3], [2.01, 4.68, 46.63], [2.9, 7.25, 47.03], [3.96, 6.94, 45.68], [1.89, 3.07, 46.36], [0.46, 7.86, 45.68], [4.38, 5.4, 45.03], [2.94, 2.77, 44.7], [3.42, 4.36, 44.01], [2.09, 5.43, 43.59], [4.29, 3.82, 42.59], [4.85, 6.55, 42.29], [1.56, 6.05, 42.05], [4.03, 2.41, 41.56], [2.37, 7.45, 41.34], [1.78, 4.72, 40.96], [4.66, 2.88, 40.01], [0.76, 4.24, 39.64], [4.66, 5.6, 39.27], [1.78, 3.77, 38.32], [2.37, 6.53, 37.94], [4.03, 6.07, 37.72], [1.56, 2.41, 37.23], [4.84, 7.45, 37.01], [4.25, 4.72, 36.63], [2.19, 2.88, 35.67], [3.23, 4.24, 35.31], [2.19, 5.6, 34.94], [4.25, 3.77, 33.98], [4.84, 6.53, 33.61], [1.56, 6.07, 33.38], [4.03, 2.41, 32.9], [2.37, 7.45, 32.67], [1.78, 4.72, 32.3], [4.65, 2.92, 31.35], [0.77, 4.25, 30.94], [4.65, 5.65, 30.71], [1.59, 3.87, 29.46], [2.36, 6.77, 29.33], [3.98, 6.14, 29.2], [1.38, 2.28, 28.51], [4.79, 7.38, 28.27], [4.06, 4.77, 28.09], [1.94, 3.03, 26.98], [2.82, 4.52, 26.91], [1.74, 5.86, 26.72], [2.01, 10.18, 46.63], [2.9, 12.75, 47.03], [3.96, 12.44, 45.68], [1.89, 8.56, 46.36], [0.46, 13.35, 45.68], [4.38, 10.89, 45.03], [2.94, 8.26, 44.7], [3.42, 9.86, 44.01], [2.09, 10.93, 43.59], [4.29, 9.31, 42.59], [4.85, 12.05, 42.29], [1.56, 11.54, 42.05], [4.03, 7.91, 41.56], [2.37, 12.94, 41.34], [1.78, 10.21, 40.96], [4.66, 8.37, 40.01], [0.76, 9.73, 39.64], [4.66, 11.09, 39.27], [1.78, 9.26, 38.32], [2.37, 12.03, 37.94], [4.03, 11.56, 37.72], [1.56, 7.91, 37.23], [4.84, 12.94, 37.01], [4.25, 10.21, 36.63], [2.19, 8.37, 35.67], [3.23, 9.73, 35.31], [2.19, 11.09, 34.94], [4.25, 9.26, 33.98], [4.84, 12.03, 33.61], [1.56, 11.56, 33.38], [4.03, 7.91, 32.9], [2.37, 12.94, 32.67], [1.78, 10.21, 32.3], [4.63, 8.41, 31.34], [0.65, 9.83, 31.02], [4.54, 11.25, 30.91], [1.46, 9.45, 29.55], [2.2, 12.32, 29.53], [3.88, 11.82, 29.42], [1.51, 7.18, 27.84], [4.64, 13.08, 28.51], [3.84, 10.38, 28.38], [2.02, 8.63, 26.99], [2.17, 10.01, 28.07], [1.44, 11.32, 27.14]], "largest_force_eV_per_A": 0.072}, "notes_on_the_results": {"warnings": ["The joined cell has rearranged, moving an atom of Ge in GeO₂ by 1.8 Å, and another search could end elsewhere.", "Alone, the slab of GeO₂ has rearranged, moving an atom of Ge by 1.7 Å, much as in the joined cell. Its bare levels are that slab's, and the work is measured against it.", "The comparison with measurements ranked the pairs of endings by their works of separation less the learned potential's costs of cutting their faces, and wasn't repeated with this ranking."], "why_null": "Values of other_endings that aren't known to be sound are left out."}, "run_times": ["structure search with the learned potential PET-MAD and D3 (183 atoms): 785 s on 16 vCPUs (AMD EPYC).", "r²SCAN+rVV10 potentials and edges of a bulk crystal in our DFT code, 2 runs (9 to 12 atoms): 4 to 6 s each on 16 vCPUs (AMD EPYC).", "HSE06 band edges of a bulk crystal in our DFT code, 2 runs (9 to 12 atoms): 9 to 11 s each on 16 vCPUs (AMD EPYC, Intel Xeon).", "r²SCAN+rVV10 relaxation of a slab in our DFT code, 5 runs (48 to 183 atoms): 33 to 855 s each on 16 vCPUs (Intel Xeon).", "r²SCAN+rVV10 single point of a slab in our DFT code, 5 runs (48 to 183 atoms): 38 to 495 s each on 16 vCPUs (Intel Xeon).", "r²SCAN+rVV10 single points of two or three slabs that differ in their far faces, for the ranking, in our DFT code (45 to 54 atoms): 97 s on 16 vCPUs (Intel Xeon).", "HSE06 band edges of BaBr₂, at listed points and over the zone, in our DFT code (12 atoms): 16 s on 16 vCPUs (Intel Xeon).", "HSE06 band edges of GeO₂, at listed points and over the zone, in our DFT code (9 atoms): 12 s on 16 vCPUs (Intel Xeon)."]}